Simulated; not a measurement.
{"formula": "CuTi2Te4", "space_group": "Fd-3m", "property": "plasma frequency and Fermi velocity", "method": {"name": "r²SCAN+rVV10", "program": "The DFT code and BoltzTraP2 26.3.1", "known_error": "In our tests on 28 metals, its plasma frequencies missed the measured ones by 13% in the median and were mostly too high, most of all in the magnets Fe and FeSn, at 1.7 and 2.6 times the measured."}, "notes": ["BoltzTraP2 interpolated the bands from 165 irreducible k-points. The sums over the Fermi surface are at 300 K, without spin–orbit coupling. The plasma frequency is Drude's, unscreened. All electrons are taken to have one mean free path λ, which isn't calculated. Correlations that make electrons heavier are left out.", "These are the figures of the magnetic order that is given, and can change much with that order.", "The remaining notes are on the crystal's structure and ground state.", "r²SCAN+rVV10 can give a metal moments that are too large, or that the real one lacks, and can choose the wrong order."], "structure": {"origin_choice": 2, "cell": {"a": 11.306}, "sites": [["Cu", "8a", 0.125, 0.125, 0.125], ["Ti", "16d", 0.5, 0.5, 0.5], ["Te", "32e", 0.2532, 0.2532, 0.2532]], "relaxed_in": "r²SCAN+rVV10", "starting_structure": "a guess, made by putting other elements into another crystal's structure, and relaxing or resizing it with learned potentials"}, "values": {"plasma_frequency_eV": 1.64, "rms_fermi_velocity_1e5_m_per_s": 2.3, "resistivity_times_mean_free_path_1e-16_ohm_m2": 45.2, "spin_polarisation_of_current_percent": 76}, "ground_state": {"method": "r²SCAN+rVV10", "program": "dft", "energy_above_hull_meV_per_atom": 41, "magnetic_order": "ferromagnetic"}, "notes_on_the_results": {"notes": ["The mean plasma frequency is 1.54 eV for the majority spin and 0.57 eV for the minority spin, which add in squares. In these sums the two spins have 0.46 and 0.04 states per eV and atom, with root-mean-square velocities of 2.26 and 2.77 × 10⁵ m/s. With one relaxation time, the current's spin polarisation is 76%, in favour of the majority spin."]}, "run_times": {"this_property": ["r²SCAN+rVV10 single point with band energies, 7 runs (14 atoms, 8×8×8 k-mesh, spin-polarised): from 22 s (bands at 16 k-points) to 2.7 min (bands at 320 k-points) on 16 vCPUs, summing to 7.3 min.", "BoltzTraP2, band interpolation and Boltzmann transport, 4 runs (14 atoms, 14 bands): from 4 s (16 irreducible k-points) to 6 s (165 irreducible k-points) on 4 vCPUs (AMD EPYC), summing to 20 s.", "Together these used 2.0 vCPU-hours."]}}